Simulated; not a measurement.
{"series": "Adsorption of Hf(NMe2)4 on bare HfO₂, beyond DFT", "what_changes": "its form and face", "about": "These values are gathered from the members' own records, and the series may have further members that aren't given here. A pair of members is compared in the methods that have both. The methods disagree on it if two put it in opposite orders, each by more than any stated margin, and it's otherwise too close to tell if one is within that margin. Signs are counted likewise. A percentage is null where the mean size is within the margin. Agreement between methods doesn't show that they're right.", "quantities": [{"quantity": "adsorption energy, in eV", "methods_and_checks": ["Plane-wave PAW DFT, with one adsorbate in a periodic slab's cell. A learned potential proposed the poses, r²SCAN+rVV10 relaxed the best, and the other functionals took its lowest structure, which they relaxed again on metals and left as it was elsewhere, so another form may be lower in them. Each value is for the lowest structure found in which the adsorbate stays whole, counted from the clean slab and the free adsorbate, and is negative for binding. A member that reacted in every start, or in effect in its lowest structure, is missing. Reactions weren't searched for and no barrier was calculated, so a member with no remark on a lower product may be only metastable too. Members can also differ in their cell, as each one's coverage shows, and unlike surfaces in their slab's thickness and in how fully they're ended. The methods beyond DFT are single points on r²SCAN+rVV10's structures. The RPA takes the whole slab and PBEsol's orbitals, and rSE adds renormalised single excitations. A CCSD(T)-corrected value is RPA+rSE's on the slab, or failing that r²SCAN+rVV10's, plus CCSD(T)'s difference from it on a capped cluster."], "members": [{"member": "bare monoclinic HfO₂(-111)", "note": "0.8 per nm²; Hf bonded to the surface's O at 2.17 Å; in r²SCAN+rVV10 its class is unchecked against measurements; in RPA+rSE its class is unchecked against measurements", "RPA+rSE": -4.06, "RPA": -3.56, "r²SCAN+rVV10": -3.91, "rev-vdW-DF2": -3.16, "RPBE-D3": -3.05, "HSE06-D3": -4.05, "ωB97M-V": -4.24}, {"member": "bare monoclinic HfO₂(001)", "note": "0.9 per nm²; N bonded to the surface's Hf at 2.15 Å, with 1 Hf–N bond much stretched; counted from another form of the clean slab, 0.36 eV below its first in r²SCAN+rVV10; in r²SCAN+rVV10 its class is unchecked against measurements; its own record has a doubt; in RPA+rSE its class is unchecked against measurements", "RPA+rSE": -5.36, "RPA": -4.91, "r²SCAN+rVV10": -5.08, "rev-vdW-DF2": -4.35, "RPBE-D3": -4.27, "HSE06-D3": -5.2, "ωB97M-V": -5.52}], "agreement": {"margin": 0.05, "all methods": {"on_each_member's_sign": {"agree": 2, "disagree": 0}, "on_each_pair's_order": {"agree": 1, "disagree": 0}}, "RPA against RPA+rSE": {"on_each_member's_sign": {"agree": 2, "disagree": 0}, "on_each_pair's_order": {"agree": 1, "disagree": 0}, "mean_difference": 0.475, "mean_absolute_difference_as_percent_of_the_mean_size": 10.1, "mean_absolute_difference_in_changes_between_members_as_percent_of_their_mean_size": 3.8}, "r²SCAN+rVV10 against RPA+rSE": {"on_each_member's_sign": {"agree": 2, "disagree": 0}, "on_each_pair's_order": {"agree": 1, "disagree": 0}, "mean_difference": 0.215, "mean_absolute_difference_as_percent_of_the_mean_size": 4.6, "mean_absolute_difference_in_changes_between_members_as_percent_of_their_mean_size": 10.0}, "rev-vdW-DF2 against RPA+rSE": {"on_each_member's_sign": {"agree": 2, "disagree": 0}, "on_each_pair's_order": {"agree": 1, "disagree": 0}, "mean_difference": 0.955, "mean_absolute_difference_as_percent_of_the_mean_size": 20.3, "mean_absolute_difference_in_changes_between_members_as_percent_of_their_mean_size": 8.5}, "RPBE-D3 against RPA+rSE": {"on_each_member's_sign": {"agree": 2, "disagree": 0}, "on_each_pair's_order": {"agree": 1, "disagree": 0}, "mean_difference": 1.05, "mean_absolute_difference_as_percent_of_the_mean_size": 22.3, "mean_absolute_difference_in_changes_between_members_as_percent_of_their_mean_size": 6.2}, "HSE06-D3 against RPA+rSE": {"on_each_member's_sign": {"agree": 2, "disagree": 0}, "on_each_pair's_order": {"agree": 1, "disagree": 0}, "mean_difference": 0.085, "mean_absolute_difference_as_percent_of_the_mean_size": 1.8, "mean_absolute_difference_in_changes_between_members_as_percent_of_their_mean_size": 11.5}, "ωB97M-V against RPA+rSE": {"on_each_member's_sign": {"agree": 2, "disagree": 0}, "on_each_pair's_order": {"agree": 1, "disagree": 0}, "mean_difference": -0.17, "mean_absolute_difference_as_percent_of_the_mean_size": 3.6, "mean_absolute_difference_in_changes_between_members_as_percent_of_their_mean_size": 1.5}}}]}